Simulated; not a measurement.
{"formula": "NbRhS4", "space_group": "Pmn2_1", "property": "effective masses", "method": {"name": "r²SCAN+rVV10 without spin–orbit coupling or phonons, as the bare bands' conductivity masses, averaged over each edge's carriers at 300 K", "program": "The DFT code and BoltzTraP2 26.3.1", "known_error": "We have no test on the edges of a gap that may lie between d levels, whose masses depend strongly on the functional."}, "notes": ["The layers lie in the ab plane.", "A carrier's mass is the harmonic mean over directions.", "The distance to the next band is the least at one k-point, among the states within 0.1 eV of the edge.", "Coordinates of k are in the reciprocal axes of the conventional cell."], "caution": "Some of these results are doubtful; see the notes after them.", "structure": {"cell": {"a": 3.452, "b": 11.388, "c": 11.723}, "sites": [["Rh", "2a", 0, 0.0341, 0], ["Rh", "2a", 0, 0.2375, 0.4973], ["Nb", "2a", 0, 0.5522, 1.0007], ["Nb", "2a", 0, 0.7554, 0.4984], ["S", "2a", 0, 0.0577, 0.3948], ["S", "2a", 0, 0.1884, 0.862], ["S", "2a", 0, 0.3515, 0.1119], ["S", "2a", 0, 0.3905, 0.6369], ["S", "2a", 0, 0.5546, 0.3885], ["S", "2a", 0, 0.7017, 0.8659], ["S", "2a", 0, 0.8545, 0.1019], ["S", "2a", 0, 0.9065, 0.632]], "relaxed_in": "r²SCAN+rVV10", "starting_structure": "a guess, made by putting other elements into another crystal's structure, and relaxing or resizing it with learned potentials"}, "values": {"electron_mass_mₑ": 1.4, "electron_masses_by_direction_mₑ": {"along a": 0.56, "along b": 4.7, "along c": 7.0}, "electron_mass_within_layers_mₑ": 1.0, "electron_density_of_states_mass_mₑ": 1.9, "effective_density_of_conduction_states_at_300_K_per_cm3": 6.5e+19, "conduction_bottom_at": "Γ", "distance_to_the_next_conduction_band_eV": 0.0, "hole_mass_mₑ": 2.2, "hole_masses_by_direction_mₑ": {"along a": 1.1, "along b": 3.6, "along c": 7.0}, "hole_mass_within_layers_mₑ": 1.6, "hole_density_of_states_mass_mₑ": 4.3, "effective_density_of_valence_states_at_300_K_per_cm3": 2.3e+20, "valence_top_at": "near k = (0.08, 0.47, 0.02)", "distance_to_the_next_valence_band_eV": 0.0}, "ground_state": {"method": "r²SCAN+rVV10", "program": "dft", "energy_above_hull_meV_per_atom": 0, "magnetic_order": "none"}, "notes_on_the_results": {"notes": ["The gap of these bands, 0.36 eV, is well under HSE06's with spin–orbit coupling, 0.84, but HSE06 can overstate the gaps of such compounds, so either may be the nearer.", "The remaining notes are on the crystal's structure and ground state.", "In r²SCAN+rVV10, a gap as narrow as this crystal's is often half the real one, or less."]}, "run_times": {"this_property": ["r²SCAN+rVV10 single point with band energies, 7 runs (24 atoms, 48 k-points): from 10 s (bands at 1 k-point) to 1.9 min (bands at 320 k-points) on 16 vCPUs (AMD EPYC), summing to 6.6 min.", "BoltzTraP2, band interpolation and Boltzmann transport (24 atoms, 10 bands, 371 irreducible k-points): 7 s on 4 vCPUs (AMD EPYC).", "Together these used 1.8 vCPU-hours."]}}